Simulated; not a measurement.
{"property": "how strain changes a point defect's energies", "host": "orthorhombic Si2N2O", "formula": "Si2N2O", "defect": "Al on a site of Si paired with F on a site of O", "symbol": "Al_Si–F_O", "method": "Plane-wave PAW DFT, in a supercell of 160 sites with one k-point away from Γ, Gaussian smearing of 0.01 eV and no symmetry, at 0 K and without vibrations, dispersion or spin–orbit coupling. Each charge starts from its own lowest site, structure and spin, which a search of many sites, rebonded shapes and random moves had found in r²SCAN and HSE06, without strain and with an older build. HSE06 relaxed the atoms to 0.005 eV/Å without strain, and to 0.01 at each strain of the series. DD-r²SCAN and r²SCAN each moved the atoms again, without strain. Each method has its own lattice and elastic constants, and its cutoff's middle is 510 eV in HSE06, 570 eV in DD-r²SCAN and 570 eV in r²SCAN. DD-r²SCAN is a dielectric-dependent global hybrid on r²SCAN, whose 31.1% of exact exchange is the inverse of r²SCAN's optical permittivity. Each relaxed cell was searched for lower electronic states. A strained one starts from the unstrained structure and magnetic order, so another form may come lower under strain. Dipoles come from the stress less the perfect supercell's, averaged over the defect's own symmetry. Charged formation energies have Kumagai and Oba's correction, with r²SCAN's static permittivity and its slope in the strain. Their dipoles take the band edge's own slope, in place of the program's estimated offset.", "known_error": "Against measurements, and as a share of their mean size, HSE06 missed the volumes of 12 dopants in Si, Ge, GaAs and diamond by 20% on average, the pressure shifts of 16 levels in Si, Ge, GaAs and InP by 19%, and the traceless dipoles of 6 defects in Si and diamond by 26%, with every clear sign right. Most of those levels' shifts are largely the band's own. No other host was checked, and so no oxide or nitride.", "definitions": "Strain and stress are positive in tension. The conventional cell's a lies along x and its b in the plane of x and y, and tensors are listed as xx, yy, zz, yz, xz and xy. The elastic dipole is minus the formation energy's slope in the strain, with the atoms' chemical potentials fixed. The relaxation volume is that energy's slope in the pressure, where 1 Å³ is 6.24 meV/GPa. It's the crystal's change of volume at a fixed number of sites. An atom's listed neighbours are only its nearest, and may leave out bonds that are over about a tenth longer. A charged defect's values depend on where its electrons go, and have the Fermi level tied to the valence band's top unless they name the conduction band. Where a strain splits either edge, dipoles and slopes take its mean, while the series takes the highest valence state and the lowest conduction one. Under biaxial strain the crystal is a film on the named plane with a free face, and under uniaxial stress a bar along the named direction with free sides, both by linear elasticity. The values hold only for the printed form and its copies under the host's symmetry. Any form on an unlike site or along an unlike bond wasn't strained, though it can lie close in energy and have slopes of the other sign.", "notes": ["At the charge -2: In the search this pair lay above its separated parts at every Fermi level, so it isn't bound, and would last only while they can't move."], "host_crystal": {"space_group": "Cmc2_1", "a_b_c_Å": {"HSE06": [8.887, 5.506, 4.857], "DD-r²SCAN": [8.832, 5.474, 4.829], "r²SCAN": [8.885, 5.501, 4.856]}, "volume_per_atom_Å3": {"HSE06": 11.88, "DD-r²SCAN": 11.67, "r²SCAN": 11.87}, "bulk_modulus_GPa": {"HSE06": 143, "DD-r²SCAN": 147, "r²SCAN": 134}, "elastic_constants_in_HSE06_GPa": {"C11": 337, "C12": 91, "C13": 59, "C22": 260, "C23": 39, "C33": 337, "C44": 143, "C55": 64, "C66": 80}, "band_gap_eV": {"HSE06": 6.59, "DD-r²SCAN": 8.2, "r²SCAN": 5.63}, "gap_under_pressure_meV_per_GPa": {"HSE06": 57.8, "DD-r²SCAN": 63.2, "r²SCAN": 66.4}, "dipole_to_add_per_unit_charge_for_the_conduction_band_in_HSE06_eV": [11.1, 5.8, 9.1, 0.0, 0.0, 0.0]}, "states": [{"charge": 0, "net_spin_μB": 0, "structure_in_HSE06": {"point_group_within_0.1_Å": "1", "in_words": "One Al has 3 N at 1.79 to 1.80 Å and 1 F at 1.85 Å, and lies on a site of Si, which in the perfect crystal has 4 neighbours at a mean 1.70 Å. One F has 1 Si at 1.69 Å and 1 Al at 1.85 Å, and lies on a site of O, which in the perfect crystal has 2 neighbours at a mean 1.62 Å.", "nearest_atoms_Å": ["F 0.90 0.19 -0.14", "Al -0.90 -0.17 0.12", "Si 2.53 -0.19 0.11", "N -1.75 1.16 -0.70", "N -1.15 -0.30 1.89", "N -1.14 -1.76 -0.68"]}, "Bader_charges_and_volumes_in_HSE06": "Al +2.53 e and 3.7 Å³; F -0.93 e and 15.1 Å³; the perfect host's N -2.39 e and 17.4 Å³; the perfect host's O -1.69 e and 17.7 Å³; the perfect host's Si +3.24 e and 3.0 Å³", "elastic_dipole_eV": {"HSE06": [3.3, 6.6, 7.2, -0.4, -0.4, -0.4], "DD-r²SCAN": [3.0, 6.6, 7.3, -0.4, -0.4, -0.4], "r²SCAN": [2.7, 6.2, 7.0, -0.4, -0.4, -0.4]}, "relaxation_volume_Å3": {"HSE06": 6.7, "DD-r²SCAN": 6.5, "r²SCAN": 6.6}, "slopes_of_the_formation_energy": {"meV_per_%_of_biaxial_strain": {"(0 0 1)": {"HSE06": -78, "DD-r²SCAN": -76, "r²SCAN": -72}}, "meV_per_%_of_strain_under_uniaxial_stress": {"[1 0 0]": {"HSE06": -1, "DD-r²SCAN": 1, "r²SCAN": 0}}}}, {"charge": -2, "net_spin_μB": 0, "structure_in_HSE06": {"point_group_within_0.1_Å": "1", "in_words": "One F lies between the sites, with 1 Al at 1.80 Å. One Al has 1 F at 1.80 Å, 3 N at 1.90 to 2.04 Å and 1 Si at 2.50 Å, and lies 0.50 Å from a site of Si, which in the perfect crystal has 4 neighbours at a mean 1.70 Å. A site of O, which in the perfect crystal has 2 neighbours at a mean 1.62 Å, is empty, with 1 Al at 1.18 Å and 1 Si at 1.39 Å from its middle.", "nearest_atoms_Å": ["F -0.20 1.01 0.32", "Al 0.67 -0.53 -0.02", "Si -1.80 -0.83 -0.11", "N 1.36 -0.89 1.71", "N 2.06 0.49 -0.86", "N 1.38 -2.28 -0.81"]}, "Bader_charges_and_volumes_in_HSE06": "F -0.91 e and 14.6 Å³; Al +2.46 e and 4.2 Å³", "elastic_dipole_eV": {"HSE06": [5.4, 4.3, 10.1, 0.6, 0.1, 4.4], "DD-r²SCAN": [6.3, 4.9, 10.7, 0.7, 0.1, 4.7], "r²SCAN": [6.2, 5.9, 11.1, 0.6, 0.1, 4.5]}, "relaxation_volume_Å3": {"HSE06": 7.3, "DD-r²SCAN": 7.8, "r²SCAN": 9.2}, "relaxation_volume_with_the_Fermi_level_at_the_conduction_band_Å3": {"HSE06": -11.2, "DD-r²SCAN": -12.4, "r²SCAN": -12.1}, "slopes_of_the_formation_energy": {"meV_per_%_of_biaxial_strain": {"(0 0 1)": {"HSE06": -68, "DD-r²SCAN": -84, "r²SCAN": -95}}, "meV_per_%_of_strain_under_uniaxial_stress": {"[1 0 0]": {"HSE06": -26, "DD-r²SCAN": -33, "r²SCAN": -31}}}}], "levels": [{"transition": "(0/-2)", "above_the_valence_band_eV": {"HSE06": 4.86, "DD-r²SCAN": 5.87, "r²SCAN": 4.17}, "growth_of_its_distance_from_the_valence_band_meV_per_GPa": {"HSE06": 2, "DD-r²SCAN": 4, "r²SCAN": 8}, "growth_of_its_distance_from_the_conduction_band_meV_per_GPa": {"HSE06": 56, "DD-r²SCAN": 59, "r²SCAN": 58}}], "agreement_of_the_methods": "Each of the defect's volumes and slopes has 3 methods. Of the 8 that aren't close to zero, they agree on every sign, and their range is a median 15% of the largest size. They agree on the order of the charges' volumes.", "series_in_HSE06": {"hydrostatic_pressure": {"volume_change_%": [-1.5, 0.0, 1.5], "pressure_GPa": [2.08, 0.0, -2.21], "band_gap_eV": [6.716, 6.587, 6.467], "charge_0": {"change_in_formation_energy_meV": [84, 0, -95], "mean_distance_from_Al_to_its_3_nearest_N_Å": [1.785, 1.79, 1.795], "mean_distance_from_F_to_its_1_nearest_Si_Å": [1.688, 1.691, 1.695]}, "charge_-2": {"change_in_formation_energy_meV": [110, 0, -89], "mean_distance_from_F_to_its_1_nearest_Al_Å": [1.804, 1.805, 1.803], "mean_distance_from_Al_to_its_1_nearest_F_Å": [1.804, 1.805, 1.803]}, "(0/-2)_above_the_valence_band_eV": [4.876, 4.863, 4.866]}, "biaxial_strain_on_(0 0 1)": {"strain_%": [-2.0, -1.0, 0.0, 1.0, 2.0], "stress_GPa": [-6.86, -3.59, 0.0, 3.87, 7.85], "volume_change_per_unit_strain": 1.71, "band_gap_eV": [6.892, 6.735, 6.587, 6.447, 6.306], "rise_of_the_valence_top_beyond_its_mean_slope_meV": [-27, -7, 0, -6, -22], "charge_0": {"change_in_formation_energy_meV": [107, 66, 0, -92, -206], "mean_distance_from_Al_to_its_3_nearest_N_Å": [1.784, 1.786, 1.79, 1.795, 1.801], "mean_distance_from_F_to_its_1_nearest_Si_Å": [1.68, 1.685, 1.691, 1.699, 1.706]}, "charge_-2": {"change_in_formation_energy_meV": [221, 88, 0, -59, -112], "mean_distance_from_F_to_its_1_nearest_Al_Å": [1.81, 1.809, 1.805, 1.798, 1.79], "mean_distance_from_Al_to_its_1_nearest_F_Å": [1.81, 1.809, 1.805, 1.798, 1.79]}, "(0/-2)_above_the_valence_band_eV": [4.92, 4.874, 4.863, 4.879, 4.91]}, "uniaxial_stress_along_[1 0 0]": {"strain_%": [-1.0, 0.0, 1.0], "stress_GPa": [-2.97, 0.0, 3.0], "volume_change_per_unit_strain": 0.53, "band_gap_eV": [6.659, 6.587, 6.501], "charge_0": {"change_in_formation_energy_meV": [-2, 0, -6], "mean_distance_from_Al_to_its_3_nearest_N_Å": [1.789, 1.79, 1.791], "mean_distance_from_F_to_its_1_nearest_Si_Å": [1.686, 1.691, 1.697]}, "charge_-2": {"change_in_formation_energy_meV": [22, 0, -32], "mean_distance_from_F_to_its_1_nearest_Al_Å": [1.813, 1.805, 1.797], "mean_distance_from_Al_to_its_1_nearest_F_Å": [1.813, 1.805, 1.797]}, "(0/-2)_above_the_valence_band_eV": [4.875, 4.863, 4.85]}}, "run_times": ["HSE06 relaxation and search for lower states of the perfect supercell, in the DFT code (160 atoms): 24 s on one H200.", "HSE06 relaxation and search for lower states, in the DFT code, 2 runs (160 atoms): 25 to 26 s each on one H100.", "HSE06 relaxations and searches for lower states under strain of the perfect supercell, in the DFT code, 3 runs (160 atoms): 44 to 80 s each on one H200.", "HSE06 relaxations and searches for lower states under strain, in the DFT code, 2 runs (160 atoms): 166 to 220 s each on one H100.", "DD-r²SCAN relaxation and search for lower states of the perfect supercell, in the DFT code (160 atoms): 47 s on one H200.", "DD-r²SCAN relaxation and search for lower states, in the DFT code, 2 runs (160 atoms): 38 to 47 s each on one H100.", "r²SCAN relaxation and search for lower states of the perfect supercell, in the DFT code (160 atoms): 101 s on 8 vCPUs (AMD EPYC).", "r²SCAN relaxation and search for lower states, in the DFT code, 2 runs (160 atoms): 172 to 190 s each on 8 vCPUs (AMD EPYC 9755)."]}